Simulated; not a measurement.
{"series": "Thermal ALD from Ru(dmbd)(CO)3 and Al(CH3)3 and then H2", "what_changes": "the film or its face", "about": "These values are gathered from the members' own records, and the series may have further members that aren't given here. A pair of members is compared in the methods that have both. The methods disagree on it if two put it in opposite orders, each by more than any stated margin, and it's otherwise too close to tell if one is within that margin. Signs are counted likewise. A percentage is null where the mean size is within the margin. Agreement between methods doesn't show that they're right.", "quantities": [{"quantity": "the lowest temperature at which one dose of the precursor by itself leaves a C atom a nm² in broken ligands, in K", "methods_and_checks": ["Our own mean-field simulations of thermal ALD on one face of the film, every 25 °C from 50 to 650 °C, with rate constants from plane-wave DFT: rev-vdW-DF2's structures and vibrations, and each functional's single points. Doses are 10 Pa of the precursor for 2 s and 100 Pa of each co-reactant for 10 s. optB88-vdW is close kin to rev-vdW-DF2, and RPBE has no dispersion, which can give a molecule a false barrier to landing. The model has only the film's own surface and buries free carbon only where a quantity says so, so it can miss the decomposition that ends a real window. It assumes that by-products never return, so that an uphill cycle can run, that a dose of Si or B limits itself, and that just one layer of a compound film can react in a cycle, and mixes freely. It also assumes that H and a co-reactant's own species don't crowd the precursor's, though in DFT's layers they do. Many windows rest on that, so a note gives rev-vdW-DF2's value with shared crowding where it differs. Each cycle has its own list of steps, whose choice can change a carbon-bearing precursor's growth hundreds of times, and decide whether there is any. A full layer can jam, since a step's products need their whole size in it, which can give a false lack of growth. Growth can be very sensitive to those sizes: making one residue 7% smaller cut one cycle's a hundredfold, and giving fragments that differ only in H their own sizes, in place of one, moved some onsets by over 200 K, in several functionals alike. Growth counts as the film's where it's near its composition, the precursor doesn't go on depositing with its residues, and no one foreign solid stays favoured, with over one atom a nm² of its foreign elements on the face, through all the doses (in unlimited growth, the precursor's) of the last cycle, or of most of the last ones where they swing. One usually is after some dose, so a real film may be impure. Growth doesn't count as self-limited where a longer dose of the precursor, or of a co-reactant with Al or Zn, was found to raise the deposit steeply, to several layers. All four functionals put every checked deposition from a halide, a carbonyl or RuO4 too far uphill, by about half of its enthalpy's mean size, so a lack of growth, or etching, may be false even where they agree. This model missed our pass mark against published processes (70% of each outcome right, and temperatures within 50 K, better than guessing their median and 75% in order). So did an earlier version, whose cases guided its changes. It ran at its own doses, on flat faces, and is fitted to no case, but wasn't built blind to any. Growth counted, self-limited or not, at any temperature that the paper tried, unless one foreign solid stayed favoured. The figures are rev-vdW-DF2's. Its new cases are too few for a pass. Of 6 processes that grew the metal, it grew it in 3, but all of those are just old cases with one more dose. In 6 that grew an oxide or a nitride, it grew no metal, but nothing else either. For 7 precursors, its temperatures of decomposition were a mean 219 K from the published ones (42% of the absolute temperature; +162 K with its sign), or 120 K (23%; +40 K) if their carbon can become graphite, against 85 K for guessing their median. Many of the published ones are only upper bounds, and one is disputed. On the old cases, which are no test of the changes, it grew the metal in 19 of the 24 that did (RPBE in 4, and rev-vdW-DF2 in 2 if every adsorbate crowds every other), and wrongly in 3 of the 11 that didn't. It was off by 78 K (16%; +58 K) in 18 lowest reported temperatures of growth, against 47 K for guessing, and by 267 K (50%; +255 K) in 8 of decomposition, or 126 K (24%; +37 K) with graphite, against 86 K. Temperatures outside 50 to 650 °C count as those ends, and without graphite 9 of the 15 precursors didn't decompose below 650 °C. Most of the processes that grew the metal burn the ligands of Ru, Rh or Ir, and none confirms the model's growth from a chloride, or of a silicide or an aluminide. The model also missed our pass mark on published processes for Co, Cu, Ni, Pt, W and four nitrides, with no silicide or aluminide among them. They were listed beforehand, but the model was then changed after runs on closely related cycles, and a few weren't calculated. In rev-vdW-DF2 it grew the metal in 13 of 15 that did (7 if every adsorbate crowds every other, and 4 in RPBE), though two of those were only a Cu precursor's own decomposition. The count stayed at 13 until more of nitrogen's steps were added, which made it 14, but that came after these results had been seen, so the gain is no test. It grew the metal in just 2 of 12 more that had been set aside as poorer tests. It grew a conducting nitride in 2 of 10 that did, and only from 450 °C. Of 28 that gave an oxide, another nitride or nothing, it wrongly grew the conductor in 11 (4 with that crowding), and nothing in 14. With O₂ or O₃ as the only co-reactant, all 12 processes of Co, Cu, Ni and W really gave oxides, but it gave the metal in 7. It was off by a mean 122 K (23% of the absolute temperature; +89 K with its sign) in 11 lowest reported temperatures of growth, most of all on the nitrides, against 79 K for guessing their median. In 11 temperatures of decomposition, many only bounds and none on Cu or Ni, it was off by 264 K (51%; +264 K), or 135 K (26%; +84 K) with graphite, against 66 K. Those figures count as 650 °C the 2 that didn't grow below that, and the 7 that didn't decompose (1 with graphite)."], "members": [{"member": "RuAl(100)", "note": "None up to 923 K in RPBE. Any metal from the precursor by itself grows at this compound face's rates, though it would soon cover the face, so such growth may be false. The precursor's carbon has no sink in the model's main runs, so any that stays shuts the face, and limits the growth by assumption. A lack of deposition by the precursor alone, or a window's upper end, is therefore no sign that it's stable. In the other limit, if its carbon can also become graphite with no barrier, which may be too easy, the precursor alone first goes on depositing at 425 °C in rev-vdW-DF2. Only bare C atoms and chains become graphite, so any other fragments can jam the face, and delay that by over 100 K."}, {"member": "RuAl(110)", "note": "The precursor's carbon has no sink in the model's main runs, so any that stays shuts the face, and limits the growth by assumption. A lack of deposition by the precursor alone, or a window's upper end, is therefore no sign that it's stable. In the other limit, if its carbon can also become graphite with no barrier, which may be too easy, the precursor alone first goes on depositing at 175 °C in rev-vdW-DF2. Only bare C atoms and chains become graphite, so any other fragments can jam the face, and delay that by over 100 K.", "rev-vdW-DF2": 423.0, "r²SCAN+rVV10": 423.0, "optB88-vdW": 448.0, "RPBE": 398.0}]}, {"quantity": "the lowest temperature at which the precursor by itself goes on depositing if its carbon can also become graphite with no barrier, in K", "methods_and_checks": ["Our own mean-field simulations of thermal ALD on one face of the film, every 25 °C from 50 to 650 °C, with rate constants from plane-wave DFT: rev-vdW-DF2's structures and vibrations, and each functional's single points. Doses are 10 Pa of the precursor for 2 s and 100 Pa of each co-reactant for 10 s. optB88-vdW is close kin to rev-vdW-DF2, and RPBE has no dispersion, which can give a molecule a false barrier to landing. The model has only the film's own surface and buries free carbon only where a quantity says so, so it can miss the decomposition that ends a real window. It assumes that by-products never return, so that an uphill cycle can run, that a dose of Si or B limits itself, and that just one layer of a compound film can react in a cycle, and mixes freely. It also assumes that H and a co-reactant's own species don't crowd the precursor's, though in DFT's layers they do. Many windows rest on that, so a note gives rev-vdW-DF2's value with shared crowding where it differs. Each cycle has its own list of steps, whose choice can change a carbon-bearing precursor's growth hundreds of times, and decide whether there is any. A full layer can jam, since a step's products need their whole size in it, which can give a false lack of growth. Growth can be very sensitive to those sizes: making one residue 7% smaller cut one cycle's a hundredfold, and giving fragments that differ only in H their own sizes, in place of one, moved some onsets by over 200 K, in several functionals alike. Growth counts as the film's where it's near its composition, the precursor doesn't go on depositing with its residues, and no one foreign solid stays favoured, with over one atom a nm² of its foreign elements on the face, through all the doses (in unlimited growth, the precursor's) of the last cycle, or of most of the last ones where they swing. One usually is after some dose, so a real film may be impure. Growth doesn't count as self-limited where a longer dose of the precursor, or of a co-reactant with Al or Zn, was found to raise the deposit steeply, to several layers. All four functionals put every checked deposition from a halide, a carbonyl or RuO4 too far uphill, by about half of its enthalpy's mean size, so a lack of growth, or etching, may be false even where they agree. This model missed our pass mark against published processes (70% of each outcome right, and temperatures within 50 K, better than guessing their median and 75% in order). So did an earlier version, whose cases guided its changes. It ran at its own doses, on flat faces, and is fitted to no case, but wasn't built blind to any. Growth counted, self-limited or not, at any temperature that the paper tried, unless one foreign solid stayed favoured. The figures are rev-vdW-DF2's. Its new cases are too few for a pass. Of 6 processes that grew the metal, it grew it in 3, but all of those are just old cases with one more dose. In 6 that grew an oxide or a nitride, it grew no metal, but nothing else either. For 7 precursors, its temperatures of decomposition were a mean 219 K from the published ones (42% of the absolute temperature; +162 K with its sign), or 120 K (23%; +40 K) if their carbon can become graphite, against 85 K for guessing their median. Many of the published ones are only upper bounds, and one is disputed. On the old cases, which are no test of the changes, it grew the metal in 19 of the 24 that did (RPBE in 4, and rev-vdW-DF2 in 2 if every adsorbate crowds every other), and wrongly in 3 of the 11 that didn't. It was off by 78 K (16%; +58 K) in 18 lowest reported temperatures of growth, against 47 K for guessing, and by 267 K (50%; +255 K) in 8 of decomposition, or 126 K (24%; +37 K) with graphite, against 86 K. Temperatures outside 50 to 650 °C count as those ends, and without graphite 9 of the 15 precursors didn't decompose below 650 °C. Most of the processes that grew the metal burn the ligands of Ru, Rh or Ir, and none confirms the model's growth from a chloride, or of a silicide or an aluminide. The model also missed our pass mark on published processes for Co, Cu, Ni, Pt, W and four nitrides, with no silicide or aluminide among them. They were listed beforehand, but the model was then changed after runs on closely related cycles, and a few weren't calculated. In rev-vdW-DF2 it grew the metal in 13 of 15 that did (7 if every adsorbate crowds every other, and 4 in RPBE), though two of those were only a Cu precursor's own decomposition. The count stayed at 13 until more of nitrogen's steps were added, which made it 14, but that came after these results had been seen, so the gain is no test. It grew the metal in just 2 of 12 more that had been set aside as poorer tests. It grew a conducting nitride in 2 of 10 that did, and only from 450 °C. Of 28 that gave an oxide, another nitride or nothing, it wrongly grew the conductor in 11 (4 with that crowding), and nothing in 14. With O₂ or O₃ as the only co-reactant, all 12 processes of Co, Cu, Ni and W really gave oxides, but it gave the metal in 7. It was off by a mean 122 K (23% of the absolute temperature; +89 K with its sign) in 11 lowest reported temperatures of growth, most of all on the nitrides, against 79 K for guessing their median. In 11 temperatures of decomposition, many only bounds and none on Cu or Ni, it was off by 264 K (51%; +264 K), or 135 K (26%; +84 K) with graphite, against 66 K. Those figures count as 650 °C the 2 that didn't grow below that, and the 7 that didn't decompose (1 with graphite)."], "members": [{"member": "RuAl(100)", "note": "No temperature can be given in RPBE. Any metal from the precursor by itself grows at this compound face's rates, though it would soon cover the face, so such growth may be false. The precursor's carbon has no sink in the model's main runs, so any that stays shuts the face, and limits the growth by assumption. A lack of deposition by the precursor alone, or a window's upper end, is therefore no sign that it's stable. In the other limit, if its carbon can also become graphite with no barrier, which may be too easy, the precursor alone first goes on depositing at 425 °C in rev-vdW-DF2. Only bare C atoms and chains become graphite, so any other fragments can jam the face, and delay that by over 100 K.", "rev-vdW-DF2": 698.0, "r²SCAN+rVV10": 773.0, "optB88-vdW": 698.0}, {"member": "RuAl(110)", "note": "The precursor's carbon has no sink in the model's main runs, so any that stays shuts the face, and limits the growth by assumption. A lack of deposition by the precursor alone, or a window's upper end, is therefore no sign that it's stable. In the other limit, if its carbon can also become graphite with no barrier, which may be too easy, the precursor alone first goes on depositing at 175 °C in rev-vdW-DF2. Only bare C atoms and chains become graphite, so any other fragments can jam the face, and delay that by over 100 K.", "rev-vdW-DF2": 448.0, "r²SCAN+rVV10": 473.0, "optB88-vdW": 448.0, "RPBE": 523.0}], "agreement": {"margin": 25.0, "all methods but RPBE": {"on_each_member's_sign": {"agree": 2, "disagree": 0}, "on_each_pair's_order": {"agree": 1, "disagree": 0}}, "all methods": {"on_each_member's_sign": {"agree": 2, "disagree": 0}, "on_each_pair's_order": {"agree": 1, "disagree": 0}}, "r²SCAN+rVV10 against rev-vdW-DF2": {"on_each_member's_sign": {"agree": 2, "disagree": 0}, "on_each_pair's_order": {"agree": 1, "disagree": 0}, "mean_difference": 50.0, "mean_absolute_difference_as_percent_of_the_mean_size": 8.7, "mean_absolute_difference_in_changes_between_members_as_percent_of_their_mean_size": 20.0}, "optB88-vdW against rev-vdW-DF2": {"on_each_member's_sign": {"agree": 2, "disagree": 0}, "on_each_pair's_order": {"agree": 1, "disagree": 0}, "mean_difference": 0.0, "mean_absolute_difference_as_percent_of_the_mean_size": 0.0, "mean_absolute_difference_in_changes_between_members_as_percent_of_their_mean_size": 0.0}}}, {"quantity": "the width of the film's window of self-limited growth up to 400 °C, in K (25 for each temperature in it)", "methods_and_checks": ["Our own mean-field simulations of thermal ALD on one face of the film, every 25 °C from 50 to 650 °C, with rate constants from plane-wave DFT: rev-vdW-DF2's structures and vibrations, and each functional's single points. Doses are 10 Pa of the precursor for 2 s and 100 Pa of each co-reactant for 10 s. optB88-vdW is close kin to rev-vdW-DF2, and RPBE has no dispersion, which can give a molecule a false barrier to landing. The model has only the film's own surface and buries free carbon only where a quantity says so, so it can miss the decomposition that ends a real window. It assumes that by-products never return, so that an uphill cycle can run, that a dose of Si or B limits itself, and that just one layer of a compound film can react in a cycle, and mixes freely. It also assumes that H and a co-reactant's own species don't crowd the precursor's, though in DFT's layers they do. Many windows rest on that, so a note gives rev-vdW-DF2's value with shared crowding where it differs. Each cycle has its own list of steps, whose choice can change a carbon-bearing precursor's growth hundreds of times, and decide whether there is any. A full layer can jam, since a step's products need their whole size in it, which can give a false lack of growth. Growth can be very sensitive to those sizes: making one residue 7% smaller cut one cycle's a hundredfold, and giving fragments that differ only in H their own sizes, in place of one, moved some onsets by over 200 K, in several functionals alike. Growth counts as the film's where it's near its composition, the precursor doesn't go on depositing with its residues, and no one foreign solid stays favoured, with over one atom a nm² of its foreign elements on the face, through all the doses (in unlimited growth, the precursor's) of the last cycle, or of most of the last ones where they swing. One usually is after some dose, so a real film may be impure. Growth doesn't count as self-limited where a longer dose of the precursor, or of a co-reactant with Al or Zn, was found to raise the deposit steeply, to several layers. All four functionals put every checked deposition from a halide, a carbonyl or RuO4 too far uphill, by about half of its enthalpy's mean size, so a lack of growth, or etching, may be false even where they agree. This model missed our pass mark against published processes (70% of each outcome right, and temperatures within 50 K, better than guessing their median and 75% in order). So did an earlier version, whose cases guided its changes. It ran at its own doses, on flat faces, and is fitted to no case, but wasn't built blind to any. Growth counted, self-limited or not, at any temperature that the paper tried, unless one foreign solid stayed favoured. The figures are rev-vdW-DF2's. Its new cases are too few for a pass. Of 6 processes that grew the metal, it grew it in 3, but all of those are just old cases with one more dose. In 6 that grew an oxide or a nitride, it grew no metal, but nothing else either. For 7 precursors, its temperatures of decomposition were a mean 219 K from the published ones (42% of the absolute temperature; +162 K with its sign), or 120 K (23%; +40 K) if their carbon can become graphite, against 85 K for guessing their median. Many of the published ones are only upper bounds, and one is disputed. On the old cases, which are no test of the changes, it grew the metal in 19 of the 24 that did (RPBE in 4, and rev-vdW-DF2 in 2 if every adsorbate crowds every other), and wrongly in 3 of the 11 that didn't. It was off by 78 K (16%; +58 K) in 18 lowest reported temperatures of growth, against 47 K for guessing, and by 267 K (50%; +255 K) in 8 of decomposition, or 126 K (24%; +37 K) with graphite, against 86 K. Temperatures outside 50 to 650 °C count as those ends, and without graphite 9 of the 15 precursors didn't decompose below 650 °C. Most of the processes that grew the metal burn the ligands of Ru, Rh or Ir, and none confirms the model's growth from a chloride, or of a silicide or an aluminide. The model also missed our pass mark on published processes for Co, Cu, Ni, Pt, W and four nitrides, with no silicide or aluminide among them. They were listed beforehand, but the model was then changed after runs on closely related cycles, and a few weren't calculated. In rev-vdW-DF2 it grew the metal in 13 of 15 that did (7 if every adsorbate crowds every other, and 4 in RPBE), though two of those were only a Cu precursor's own decomposition. The count stayed at 13 until more of nitrogen's steps were added, which made it 14, but that came after these results had been seen, so the gain is no test. It grew the metal in just 2 of 12 more that had been set aside as poorer tests. It grew a conducting nitride in 2 of 10 that did, and only from 450 °C. Of 28 that gave an oxide, another nitride or nothing, it wrongly grew the conductor in 11 (4 with that crowding), and nothing in 14. With O₂ or O₃ as the only co-reactant, all 12 processes of Co, Cu, Ni and W really gave oxides, but it gave the metal in 7. It was off by a mean 122 K (23% of the absolute temperature; +89 K with its sign) in 11 lowest reported temperatures of growth, most of all on the nitrides, against 79 K for guessing their median. In 11 temperatures of decomposition, many only bounds and none on Cu or Ni, it was off by 264 K (51%; +264 K), or 135 K (26%; +84 K) with graphite, against 66 K. Those figures count as 650 °C the 2 that didn't grow below that, and the 7 that didn't decompose (1 with graphite)."], "members": [{"member": "RuAl(100)", "note": "Any metal from the precursor by itself grows at this compound face's rates, though it would soon cover the face, so such growth may be false. The precursor's carbon has no sink in the model's main runs, so any that stays shuts the face, and limits the growth by assumption. A lack of deposition by the precursor alone, or a window's upper end, is therefore no sign that it's stable. In the other limit, if its carbon can also become graphite with no barrier, which may be too easy, the precursor alone first goes on depositing at 425 °C in rev-vdW-DF2. Only bare C atoms and chains become graphite, so any other fragments can jam the face, and delay that by over 100 K.", "rev-vdW-DF2": 0.0, "r²SCAN+rVV10": 0.0, "optB88-vdW": 0.0, "RPBE": 0.0}, {"member": "RuAl(110)", "note": "The precursor's carbon has no sink in the model's main runs, so any that stays shuts the face, and limits the growth by assumption. A lack of deposition by the precursor alone, or a window's upper end, is therefore no sign that it's stable. In the other limit, if its carbon can also become graphite with no barrier, which may be too easy, the precursor alone first goes on depositing at 175 °C in rev-vdW-DF2. Only bare C atoms and chains become graphite, so any other fragments can jam the face, and delay that by over 100 K.", "rev-vdW-DF2": 0.0, "r²SCAN+rVV10": 0.0, "optB88-vdW": 0.0, "RPBE": 0.0}], "agreement": {"margin": 25.0, "all methods but RPBE": {"on_each_member's_sign": {"agree": 0, "disagree": 0, "too_close_to_tell": 2}, "on_each_pair's_order": {"agree": 0, "disagree": 0, "too_close_to_tell": 1}}, "all methods": {"on_each_member's_sign": {"agree": 0, "disagree": 0, "too_close_to_tell": 2}, "on_each_pair's_order": {"agree": 0, "disagree": 0, "too_close_to_tell": 1}}, "r²SCAN+rVV10 against rev-vdW-DF2": {"on_each_member's_sign": {"agree": 0, "disagree": 0, "too_close_to_tell": 2}, "on_each_pair's_order": {"agree": 0, "disagree": 0, "too_close_to_tell": 1}, "mean_difference": 0.0, "mean_absolute_difference_as_percent_of_the_mean_size": null, "mean_absolute_difference_in_changes_between_members_as_percent_of_their_mean_size": null}, "optB88-vdW against rev-vdW-DF2": {"on_each_member's_sign": {"agree": 0, "disagree": 0, "too_close_to_tell": 2}, "on_each_pair's_order": {"agree": 0, "disagree": 0, "too_close_to_tell": 1}, "mean_difference": 0.0, "mean_absolute_difference_as_percent_of_the_mean_size": null, "mean_absolute_difference_in_changes_between_members_as_percent_of_their_mean_size": null}, "RPBE against rev-vdW-DF2": {"on_each_member's_sign": {"agree": 0, "disagree": 0, "too_close_to_tell": 2}, "on_each_pair's_order": {"agree": 0, "disagree": 0, "too_close_to_tell": 1}, "mean_difference": 0.0, "mean_absolute_difference_as_percent_of_the_mean_size": null, "mean_absolute_difference_in_changes_between_members_as_percent_of_their_mean_size": null}}}]}